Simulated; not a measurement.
{"formula": "Mg2HfPd3", "space_group": "Cmmm", "property": "orbital make-up of the electronic states", "method": {"name": "r²SCAN, with Löwdin's projections of the states", "program": "our DFT code", "known_error": "In our tests on 61 crystals, our DFT code and VASP agreed within 0.05 eV on a centre and 1 point on a share nine times in ten, but another choice of orbitals often changes a share by 10 to 60% of itself, and typically moves a centre by 0.1 eV, or by 0.3 for an early metal's d and 0.7 for a metal's p."}, "notes": ["Our DFT code projects the states on free atoms' orbitals, made orthogonal by Löwdin's method, and our own script averages over energy, so counts and shares are approximate.", "A shell's centre is the mean energy of the middle 80% of its filled states, over all its element's atoms, and its marks are the means around their 10% and 90% points. Its count includes its share of the bonds, so a formally empty shell has one too.", "Energies are from the Fermi level, and states are counted down to −12 eV, or −17 for Hf 5d. A shell may have gaps between its marks, so its centre is a mean and needn't be a level. Weight in a distant band can pull a mark far out, and the centre too.", "Densities of states are of both spins, and are converged to about 5%, except beside narrow peaks and in dips. Those at the Fermi level are averaged over about 0.1 eV, so beside a steep edge they take in its tail.", "These states are calculated without spin–orbit coupling, which would split Hf 5d."], "caution": "Some of these results are doubtful; see the notes after them.", "values": {"filled_shells": {"Hf 5d": {"electrons_per_atom": 3.0, "centre_eV": -3.11, "lower_mark_eV": -5.1, "upper_mark_eV": -0.4}, "Pd 4d": {"electrons_per_atom": 9.4, "centre_eV": -3.66, "lower_mark_eV": -4.9, "upper_mark_eV": -2.4}}, "states_at_the_fermi_level_per_eV_per_atom": 0.44, "mean_states_per_eV_per_atom_in_ranges_from_the_fermi_level": {"−1.5 to 0 eV": 0.37, "−0.3 to 0 eV": 0.42, "0 to 0.3 eV": 0.47, "0 to 1.5 eV": 0.51}, "shares_at_the_fermi_level_percent": {"Hf 5d": 31, "Pd 4d": 21, "the rest": 48}, "states_at_the_fermi_level_per_eV_per_atom_of_its_element": {"Hf 5d": 0.83, "Pd 4d": 0.18}}, "structure": {"cell": {"a": 4.604, "b": 13.769, "c": 6.351}, "sites": [["Mg", "2a", 0, 0, 0], ["Mg", "2d", 0, 0, 0.5], ["Mg", "4i", 0, 0.3308, 0], ["Hf", "4j", 0, 0.3391, 0.5], ["Pd", "4l", 0, 0.5, 0.242], ["Pd", "8n", 0, 0.1701, 0.2562]], "relaxed_in": "r²SCAN", "starting_structure": "a guess, made by putting other elements into another crystal's structure, and relaxing or resizing it with learned potentials"}, "ground_state": {"method": "r²SCAN", "program": "our DFT code", "energy_above_hull_meV_per_atom": 0, "magnetic_order": "none"}, "notes_on_the_results": {"notes": ["Within 1.5 eV of the Fermi level the density of states, per eV and atom and averaged over about 0.1 eV, is highest (0.59) at +1.05 eV. Within 1.5 eV of the Fermi level it is lowest (0.26) at the lower end of that range.", "The rest of the states lies in shells that aren't named, such as most elements' outer s, or in no orbital, as between the atoms. At the Fermi level it is so large that the named shells are a poor description. Most metals' empty p shells aren't projected on, so their neighbours' counts and shares take in part of that weight.", "The remaining notes are on the crystal's structure and ground state.", "Learned potentials relaxed some other structures of this formula and put them higher, and DFT didn't calculate them, so one may still be lower."]}, "run_times": {"this_property": ["Our DFT code, r²SCAN single point with density of states (12 atoms, 384 k-points, 2,475-point k-mesh for the density of states): 71 s on 16 vCPUs (Intel Xeon)."]}}